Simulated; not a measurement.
{"series": "Wet etching by OH⁻, with 3 further water molecules: Si–H, with H or SiH₃ on the centre", "what_changes": "the number of SiH₃ groups on the centre", "about": "These values are gathered from the members' own records, and the series may have further members that aren't given here. A pair of members is compared in the methods that have both. The methods disagree on it if two put it in opposite orders, each by more than any stated margin, and it's otherwise too close to tell if one is within that margin. Signs are counted likewise. A percentage is null where the mean size is within the margin. Agreement between methods doesn't show that they're right.", "quantities": [{"quantity": "the free-energy barrier at 25 °C, in kJ/mol, as the largest rise from the separate reactants, their complex or an intermediate", "methods_and_checks": ["Each cluster is a free molecule, whose name gives the bond that breaks after a dash, or as atoms 1 and 2 of its SMILES, and one step's rate isn't a film's etch rate. The functionals' values are def2-TZVPD single points by PySCF 2.15.1, in SMD water unless another continuum is named, on B3LYP-D4's structures, which a learned potential proposed, and with B3LYP-D4's vibrations. Any CCSD(T) is Psi4 1.11's DLPNO, with MP2's correction to the basis limit and ωB97M-V's solvation. The separate reactants are the cluster alone, and the etchant with its waters, each at 1 mol/L but for water, which is pure. Every method's barrier is along the path whose top is the lowest found by ωB97M-V, though it may start from a minimum beside that path, and every method's highest free energy is on that same path, which needn't be the lowest by the other methods. These calculations missed their check against measurements. ωB97M-V's barriers are 13 kJ/mol (17%) off on average for molecules in water, and order 49 of 53 clearly different pairs rightly, but its differences are about as far off as the measured ones are large. Against films' etch rates it's 27 kJ/mol (30%) off for Si, Ge and their compounds, and 44 (54%) too low for metals' oxides. It orders only 24 of 35 clear pairs of films rightly, and wrongly makes nitride faster than silica in dilute HF, and Ge slower than Si in H₂O₂.", "Water's own path also runs in such a bath, so a barrier above water's doesn't mean that this etchant slows the step."], "members": [{"member": "SiH₃–H", "note": "Associative.", "ωB97M-V": 65.7, "PBE0-D3(BJ)": 63.9, "r²SCAN-D4": 60.7, "LC-ωPBE-D3(BJ)": 72.5, "CCSD(T)": 73.6, "ωB97M-V in C-PCM": 63.8}, {"member": "SiH₂(SiH₃)–H", "note": "Associative.", "ωB97M-V": 64.9, "PBE0-D3(BJ)": 63.3, "r²SCAN-D4": 61.2, "LC-ωPBE-D3(BJ)": 72.2, "CCSD(T)": 73.8, "ωB97M-V in C-PCM": 62.9}, {"member": "SiH(SiH₃)₂–H", "note": "Associative.", "ωB97M-V": 65.7, "PBE0-D3(BJ)": 66.0, "LC-ωPBE-D3(BJ)": 73.6, "CCSD(T)": 76.2, "ωB97M-V in C-PCM": 65.9}, {"member": "Si(SiH₃)₃–H", "note": "Associative.", "ωB97M-V": 76.6, "PBE0-D3(BJ)": 70.6, "r²SCAN-D4": 64.7, "LC-ωPBE-D3(BJ)": 79.0, "CCSD(T)": 88.3, "ωB97M-V in C-PCM": 76.8}]}, {"quantity": "the path's highest free energy above the separate reactants at 25 °C, in kJ/mol", "methods_and_checks": ["Each cluster is a free molecule, whose name gives the bond that breaks after a dash, or as atoms 1 and 2 of its SMILES, and one step's rate isn't a film's etch rate. The functionals' values are def2-TZVPD single points by PySCF 2.15.1, in SMD water unless another continuum is named, on B3LYP-D4's structures, which a learned potential proposed, and with B3LYP-D4's vibrations. Any CCSD(T) is Psi4 1.11's DLPNO, with MP2's correction to the basis limit and ωB97M-V's solvation. The separate reactants are the cluster alone, and the etchant with its waters, each at 1 mol/L but for water, which is pure. Every method's barrier is along the path whose top is the lowest found by ωB97M-V, though it may start from a minimum beside that path, and every method's highest free energy is on that same path, which needn't be the lowest by the other methods. These calculations missed their check against measurements. ωB97M-V's barriers are 13 kJ/mol (17%) off on average for molecules in water, and order 49 of 53 clearly different pairs rightly, but its differences are about as far off as the measured ones are large. Against films' etch rates it's 27 kJ/mol (30%) off for Si, Ge and their compounds, and 44 (54%) too low for metals' oxides. It orders only 24 of 35 clear pairs of films rightly, and wrongly makes nitride faster than silica in dilute HF, and Ge slower than Si in H₂O₂.", "Water's own path also runs in such a bath, so a barrier above water's doesn't mean that this etchant slows the step."], "members": [{"member": "SiH₃–H", "ωB97M-V": 65.7, "PBE0-D3(BJ)": 63.9, "r²SCAN-D4": 60.7, "LC-ωPBE-D3(BJ)": 72.5, "CCSD(T)": 73.6, "ωB97M-V in C-PCM": 63.8}, {"member": "SiH₂(SiH₃)–H", "ωB97M-V": 64.9, "PBE0-D3(BJ)": 63.3, "r²SCAN-D4": 61.2, "LC-ωPBE-D3(BJ)": 72.2, "CCSD(T)": 73.8, "ωB97M-V in C-PCM": 62.9}, {"member": "SiH(SiH₃)₂–H", "ωB97M-V": 65.7, "PBE0-D3(BJ)": 66.0, "LC-ωPBE-D3(BJ)": 73.6, "CCSD(T)": 76.2, "ωB97M-V in C-PCM": 65.9}, {"member": "Si(SiH₃)₃–H", "ωB97M-V": 76.6, "PBE0-D3(BJ)": 70.6, "r²SCAN-D4": 64.7, "LC-ωPBE-D3(BJ)": 79.0, "CCSD(T)": 88.3, "ωB97M-V in C-PCM": 76.8}]}]}